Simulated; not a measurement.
{"formula": "FrTbCdSe3", "space_group": "Cmcm", "property": "effective masses", "method": {"name": "r²SCAN+rVV10 without spin–orbit coupling or phonons, as the bare bands' conductivity masses, averaged over each edge's carriers at 300 K", "program": "Our DFT code and BoltzTraP2 26.3.1", "known_error": "We have no test with 4f electrons in the core, and in our tests against HSE06 with spin–orbit coupling, r²SCAN's mean masses were 8% off for the electrons of 12 semiconductors and 13% off for the holes of nine, which were mostly too light."}, "notes": ["A carrier's mass is the harmonic mean over directions.", "The distance to the next band is the least at one k-point, among the states within 0.1 eV of the edge.", "Spin–orbit coupling on its heavy atoms can change the masses markedly.", "Real 4f levels, which are left out, can lie within the gap, and then take the place of a band edge.", "The remaining notes are on the crystal's structure and ground state.", "Nearly all the compounds of Fr from which the hull is built are copies of like elements' compounds, so a missing competing phase is likelier than usual.", "Tb is calculated as trivalent, with its 4f electrons held in the core, so their moment and levels are left out. Its PAW file is pslibrary's, regenerated with an added f projector that was set by agreement with VASP.", "The gap in r²SCAN+rVV10 is usually too narrow, but the 4f levels that are left out, above all Pr's and Tb's, can really lie inside a wide gap, and make the real one narrower still.", "With spin–orbit coupling a gap in r²SCAN+rVV10 is usually too narrow, so it needn't be nearer the real one than the gap without.", "The ground state's values with spin–orbit coupling are our DFT code's without it, plus the changes that VASP finds in r²SCAN, since our DFT code can't add it with our PAW files that hold 4f electrons in the core."], "caution": "The crystal's structure or ground state is in some doubt; see the notes after the results.", "structure": {"cell": {"a": 4.26, "b": 16.155, "c": 11.113}, "sites": [["Fr", "4c", 0, 0.2573, 0.25], ["Tb", "4a", 0, 0, 0], ["Cd", "4c", 0, 0.5425, 0.25], ["Se", "4c", 0, 0.9424, 0.25], ["Se", "8f", 0, 0.3814, 0.5444]], "relaxed_in": "r²SCAN+rVV10", "starting_structure": "a guess, made by putting other elements into another crystal's structure, with its cell estimated from like compounds, by learned potentials and a fit to DFT's volumes"}, "values": {"electron_mass_mₑ": 0.27, "electron_masses_by_direction_mₑ": {"along c": 0.26, "along a": 0.26, "along b": 0.31}, "electron_density_of_states_mass_mₑ": 0.26, "effective_density_of_conduction_states_at_300_K_per_cm3": 3.4e+18, "conduction_bottom_at": "Γ", "distance_to_the_next_conduction_band_eV": 0.24, "hole_mass_mₑ": 0.82, "hole_masses_by_direction_mₑ": {"along a": 0.37, "along c": 1.4, "along b": 4.2}, "hole_density_of_states_mass_mₑ": 1.3, "effective_density_of_valence_states_at_300_K_per_cm3": 3.6e+19, "valence_top_at": "Γ", "distance_to_the_next_valence_band_eV": 0.0}, "ground_state": {"method": "r²SCAN+rVV10", "program": "our DFT code", "energy_above_hull_meV_per_atom": 0, "magnetic_order_without_4f_moments": "none"}, "notes_on_the_results": {"notes": ["The remaining notes are on the crystal's structure and ground state.", "The ground state's band edges weren't searched for again with spin–orbit coupling, so its gap with that may be too wide."]}, "run_times": {"this_property": ["Our DFT code, r²SCAN+rVV10 single point with band energies, 6 runs (12 atoms, 24 k-points): from 24 s (bands at 249 k-points) to 82 s (bands at 320 k-points) on 16 vCPUs, summing to 4.7 min.", "BoltzTraP2, band interpolation and Boltzmann transport (12 atoms, 6 bands, 660 irreducible k-points): 11 s on 4 vCPUs (Intel Xeon).", "Together these used 75 vCPU-minutes."]}}